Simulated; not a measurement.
{"series": "Reactions of AlHF2 in the gas: exchange at Al–F", "what_changes": "the other molecule", "about": "These values are gathered from the members' own records, and the series may have further members that aren't given here. A pair of members is compared in the methods that have both. The methods disagree on it if two put it in opposite orders, each by more than any stated margin, and it's otherwise too close to tell if one is within that margin. Signs are counted likewise. A percentage is null where the mean size is within the margin. Agreement between methods doesn't show that they're right.", "quantities": [{"quantity": "the reaction's enthalpy at 298 K, in kJ/mol", "methods_and_checks": ["Single points in def2-TZVPD in PySCF, on ωB97X-D3(BJ) structures (or in a few cases ωB97X-V's) that the learned potential OrbMol-v2 proposed, with harmonic thermal terms. Each is one reaction of free molecules in the gas, which was listed by rule, and the pair may react faster in another way. Against measurements on small molecules, ωB97M-V missed three of our five marks. Its reaction enthalpies are off by 7 kJ/mol on average (8%) in 27 cases with no transition metal, which passed, and by 20 (24%) in 14 with one, which missed. Its 16 rates of abstraction are off threefold on average, which passed. Its 12 other rates are off twentyfold, and their changes between like cases by 106%, which missed. The worst are its only two of transition metals: Ti(NMe2)4 with NH3 is ten million times too slow, for no known reason, and Fe(CO)4 with H2, which changes spin, 20,000 times too fast. Its 20 activation energies are off by 7 kJ/mol (42%), which missed. In that order CCSD(T), which lacks that Ti case, is off by 6%, 16%, elevenfold, eightfold and 21%. Four more cases have no calculated rate. Nearly all the rates are of silanes and germanes, and none is of Mo, W, Ru, Rh or Ir, nor of an exchange between centres, a silylation, an addition to an oxo or a transfer of O."], "members": [{"member": "AlHF2 + AlH3 → AlH2F + AlH2F", "note": "Its own record has doubts.", "ωB97M-V": -3.6, "PW6B95-D3(BJ)": -3.6, "PBE0-D3(BJ)": -2.9, "r²SCAN-D4": -2.5}, {"member": "AlHF2 + BH3 → AlH2F + BH2F", "note": "Its own record has doubts.", "ωB97M-V": 34.6, "PW6B95-D3(BJ)": 31.0, "PBE0-D3(BJ)": 30.9, "r²SCAN-D4": 36.4}, {"member": "AlHF2 + H2 → AlH2F + HF", "ωB97M-V": 173.1, "PW6B95-D3(BJ)": 174.4, "PBE0-D3(BJ)": 166.2, "r²SCAN-D4": 182.4}, {"member": "AlHF2 + SiH4 → AlH2F + SiH3F", "ωB97M-V": 60.4, "PW6B95-D3(BJ)": 61.4, "PBE0-D3(BJ)": 62.5, "r²SCAN-D4": 64.7}], "agreement": {"margin": 4.0, "all methods": {"on_each_member's_sign": {"agree": 3, "disagree": 0, "too_close_to_tell": 1}, "on_each_pair's_order": {"agree": 6, "disagree": 0}}, "PW6B95-D3(BJ) against ωB97M-V": {"on_each_member's_sign": {"agree": 3, "disagree": 0, "too_close_to_tell": 1}, "on_each_pair's_order": {"agree": 6, "disagree": 0}, "mean_difference": -0.325, "mean_absolute_difference_as_percent_of_the_mean_size": 2.2, "mean_absolute_difference_in_changes_between_members_as_percent_of_their_mean_size": 2.8}, "PBE0-D3(BJ) against ωB97M-V": {"on_each_member's_sign": {"agree": 3, "disagree": 0, "too_close_to_tell": 1}, "on_each_pair's_order": {"agree": 6, "disagree": 0}, "mean_difference": -1.95, "mean_absolute_difference_as_percent_of_the_mean_size": 4.9, "mean_absolute_difference_in_changes_between_members_as_percent_of_their_mean_size": 5.6}, "r²SCAN-D4 against ωB97M-V": {"on_each_member's_sign": {"agree": 3, "disagree": 0, "too_close_to_tell": 1}, "on_each_pair's_order": {"agree": 6, "disagree": 0}, "mean_difference": 4.13, "mean_absolute_difference_as_percent_of_the_mean_size": 6.1, "mean_absolute_difference_in_changes_between_members_as_percent_of_their_mean_size": 4.9}}}]}